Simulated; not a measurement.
{"formula": "La7GdO12", "space_group": "I2_12_12_1", "property": "refractive index and optical absorption", "method": {"name": "r²SCAN by independent particles, moved to HSE06's gap, without excitons, local fields, phonons or spin–orbit coupling", "program": "dft", "known_error": "We have no test on magnets, and in our tests on 54 other crystals with direct gaps over 1.2 eV, it missed the refractive index measured below the gap by 3% on average."}, "notes": ["In a magnet one shift for all transitions is crude, and those within an ion's own shell, which colour many such crystals, are missing. r²SCAN misplaces the f levels of La and Gd, so the transitions from or to them are unreliable.", "The remaining notes are on the crystal's structure and ground state.", "The gap in r²SCAN is typically 20 to 30% too narrow, by our tests.", "r²SCAN can choose the wrong magnetic order, or give one to a crystal that really has none."], "caution": "The crystal's structure or ground state is in some doubt; see the notes after the results.", "values": {"refractive_index_at_long_wavelengths": 1.95, "electronic_permittivity": 3.79, "refractive_index_at_589_nm": 1.98, "refractive_index_at_589_nm_by_polarisation": {"along a": 1.99, "along b": 1.98, "along c": 1.98}, "birefringence_at_long_wavelengths": 0.003, "birefringence_at_589_nm": 0.003, "abbe_number": 37, "onset_of_direct_absorption_at_1_per_μm_eV": 5.26, "onset_above_band_gap_eV": 0.26, "onset_of_direct_absorption_at_10_per_μm_eV": 5.7, "direct_absorption_at_589_nm_per_μm": 0, "efficiency_of_an_ideal_solar_cell_0.5_μm_thick_by_direct_absorption_percent": 0.0}, "structure": {"cell": {"a": 11.294, "b": 11.302, "c": 11.319}, "sites": [["La", "4a", 0.2208, 0, 0.25], ["La", "4a", 0.724, 0, 0.25], ["La", "4b", 0.25, 0.7783, 0], ["La", "4c", 0, 0.25, 0.2186], ["La", "4c", 0, 0.25, 0.7234], ["La", "8d", 0.0011, 0.0038, 0.9975], ["Gd", "4b", 0.25, 0.2811, 0], ["O", "8d", 0.1006, 0.1375, 0.3713], ["O", "8d", 0.108, 0.3556, 0.8741], ["O", "8d", 0.1284, 0.1019, 0.6405], ["O", "8d", 0.129, 0.3973, 0.1356], ["O", "8d", 0.1391, 0.3725, 0.6027], ["O", "8d", 0.1442, 0.1335, 0.0978]], "relaxed_in": "r²SCAN", "starting_structure": "a guess, made by putting other elements into another crystal's structure, and relaxing or resizing it with learned potentials"}, "ground_state": {"method": "r²SCAN", "program": "dft", "energy_above_hull_meV_per_atom": 8, "magnetic_order": "ferromagnetic", "kind_of_order_is_decided_in_this_method": false}, "notes_on_the_results": {"notes": ["Every transition is moved up by 1.06 eV, which makes the least direct gap 5.08 eV, as in HSE06. The band gap in HSE06 is 5.00 eV, and without a phonon or the flip of a spin nothing is absorbed between the two.", "The transition across r²SCAN's least direct gap, at Γ, is weak: its Kane energy 2|p|²/m is 0.31 eV, as a mean over polarisations (0.18 along a, 0.75 along b and 0.00 along c). That is summed over the 2 transitions within about 0.03 eV of the lowest. The first transition at that point whose mean Kane energy is 1 eV or more lies 0.20 eV higher.", "The polarisations' onsets lie close together: their spread, from where one reaches 1 per μm to where all do, is 0.04 eV.", "Up to 12 eV, the mean ε₂, smoothed, has peaks of 5.4 at 7.4 eV and 5.8 at 10.4 eV.", "The onsets share the error of HSE06's gap. In our tests on crystals other than halides to which it gave 4 to 6 eV, HSE06 missed 14 measured band gaps by 0.4 eV on average, nearly always too narrow, and 28 edges of absorption by as much, either way.", "The remaining notes are on the crystal's structure and ground state.", "The magnetic order is undecided, since the lowest states are too close to rank with confidence."]}, "run_times": {"this_property": ["HSE06 single point with band energies (40 atoms, 2×2×2 k-mesh, bands at 2 k-points, spin-polarised): 86 s on 32 vCPUs (AMD EPYC).", "r²SCAN single point with independent-particle optics, 2 runs (40 atoms, 72 k-points, spin-polarised): 4.9 min (1 k-point for the optics, 269 empty bands) and 36 min (334 empty bands) on 16 vCPUs (AMD EPYC).", "Together these used 12 vCPU-hours."]}}